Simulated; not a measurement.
{"series": "Br in silicides, at vacancies", "what_changes": "the host", "about": "These values are gathered from the members' own records, and the series may have further members that aren't given here. A pair of members is compared in the methods that have both. The methods disagree on it if two put it in opposite orders, each by more than any stated margin, and it's otherwise too close to tell if one is within that margin. Signs are counted likewise. A percentage is null where the mean size is within the margin. Agreement between methods doesn't show that they're right.", "quantities": [{"quantity": "the static solution energy from the guest's element, with the removed atom going to its own pure element, in eV", "methods_and_checks": ["The guest's element is taken as Br₂ gas, which is not its standard state. Calculated in VASP, in an ideal crystal, at r²SCAN's structures, which began from learned potentials' searches. The other methods are single points. We found no sound measurement for this sort of guest and host, so these values are unchecked."], "members": [{"member": "C49 TiSi₂ (Si site)", "note": "In the lowest interstitial at least one of the host's atoms has left its own site, which may take a high barrier. The values assume that such an atom stays near, though it may go off altogether and leave the guest with a vacancy. Si has 2 kinds of site, and its lowest vacancy found is on the Wyckoff site 4c alone, and on another site 4c with the guest, so the binding energy includes that move. Its own record lists a doubt.", "r²SCAN": 3.07, "r²SCAN+rVV10": 2.94, "PBEsol": 2.9, "RPBE": 3.24}, {"member": "C49 TiSi₂ (Ti site)", "note": "In the lowest interstitial at least one of the host's atoms has left its own site, which may take a high barrier. The values assume that such an atom stays near, though it may go off altogether and leave the guest with a vacancy. Its own record lists a doubt.", "r²SCAN": 7.19, "r²SCAN+rVV10": 7.07, "PBEsol": 6.57, "RPBE": 6.83}, {"member": "TiSi (Si site)", "note": "In the lowest interstitial at least one of the host's atoms has left its own site, which may take a high barrier. The values assume that such an atom stays near, though it may go off altogether and leave the guest with a vacancy. By the quicker settings, the guest in the undisturbed crystal lies about 0.3 eV higher, and would have a higher solution energy, a stronger binding to vacancies and perhaps a lower barrier, by up to that much. Its own record lists a doubt.", "r²SCAN": 2.93, "r²SCAN+rVV10": 2.78, "PBEsol": 2.69, "RPBE": 3.17}, {"member": "TiSi (Ti site)", "note": "In the lowest interstitial at least one of the host's atoms has left its own site, which may take a high barrier. The values assume that such an atom stays near, though it may go off altogether and leave the guest with a vacancy. By the quicker settings, the guest in the undisturbed crystal lies about 0.3 eV higher, and would have a higher solution energy, a stronger binding to vacancies and perhaps a lower barrier, by up to that much. That vacancy isn't a plain one: with the guest a host atom leaves its site. Its own record lists a doubt.", "r²SCAN": 5.28, "r²SCAN+rVV10": 5.11, "PBEsol": 4.67, "RPBE": 5.2}, {"member": "TiSi₂ (Si site)", "r²SCAN": 1.65, "r²SCAN+rVV10": 1.48, "PBEsol": 1.5, "RPBE": 2.07}, {"member": "TiSi₂ (Ti site)", "note": "That vacancy isn't a plain one: with the guest a host atom takes another element's site.", "r²SCAN": 5.6, "r²SCAN+rVV10": 5.44, "PBEsol": 5.08, "RPBE": 5.59}, {"member": "Ti₅Si₃ (Si site)", "r²SCAN": 1.85, "r²SCAN+rVV10": 1.67, "PBEsol": 1.61, "RPBE": 2.33}, {"member": "Ti₅Si₃ (Ti site)", "note": "Ti has 2 kinds of site, and its lowest vacancy found is on the Wyckoff site 4d alone, and on the site 6g with the guest, so the binding energy includes that move.", "r²SCAN": 2.27, "r²SCAN+rVV10": 2.14, "PBEsol": 2.03, "RPBE": 2.58}, {"member": "VSi₂ (Si site)", "note": "In the lowest interstitial at least one of the host's atoms has left its own site, which may take a high barrier. The values assume that such an atom stays near, though it may go off altogether and leave the guest with a vacancy. By the quicker settings, the guest in the undisturbed crystal lies about 1.9 eV higher, and would have a higher solution energy, a stronger binding to vacancies and perhaps a lower barrier, by up to that much. Its own record lists a doubt.", "r²SCAN": 3.52, "r²SCAN+rVV10": 3.34, "PBEsol": 3.13, "RPBE": 3.72}, {"member": "VSi₂ (V site)", "note": "In the lowest interstitial at least one of the host's atoms has left its own site, which may take a high barrier. The values assume that such an atom stays near, though it may go off altogether and leave the guest with a vacancy. By the quicker settings, the guest in the undisturbed crystal lies about 1.9 eV higher, and would have a higher solution energy, a stronger binding to vacancies and perhaps a lower barrier, by up to that much. That vacancy isn't a plain one: with the guest a host atom takes another element's site. Its own record lists a doubt.", "r²SCAN": 7.37, "r²SCAN+rVV10": 7.19, "PBEsol": 6.52, "RPBE": 7.11}, {"member": "CoSi (Co site)", "note": "Its own record lists a doubt.", "r²SCAN": 8.26, "r²SCAN+rVV10": 8.1, "PBEsol": 7.55, "RPBE": 7.78}, {"member": "CoSi (Si site)", "note": "Its own record lists a doubt.", "r²SCAN": 5.65, "r²SCAN+rVV10": 5.49, "PBEsol": 4.99, "RPBE": 5.36}, {"member": "CoSi₂ (Co site)", "r²SCAN": 4.24, "r²SCAN+rVV10": 4.07, "PBEsol": 4.11, "RPBE": 4.45}, {"member": "CoSi₂ (Si site)", "r²SCAN": 3.31, "r²SCAN+rVV10": 3.14, "PBEsol": 2.94, "RPBE": 3.36}, {"member": "NiSi (Ni site)", "note": "That vacancy isn't a plain one: with the guest a host atom takes another element's site. Its own record lists a doubt.", "r²SCAN": 5.55, "r²SCAN+rVV10": 5.41, "PBEsol": 5.21, "RPBE": 5.44}, {"member": "NiSi (Si site)", "note": "Its own record lists a doubt.", "r²SCAN": 3.18, "r²SCAN+rVV10": 3.06, "PBEsol": 3.07, "RPBE": 3.31}, {"member": "NiSi₂ (Ni site)", "note": "That vacancy isn't a plain one: with the guest a host atom takes another element's site.", "r²SCAN": 6.15, "r²SCAN+rVV10": 6.01, "PBEsol": 5.34, "RPBE": 5.46}, {"member": "NiSi₂ (Si site)", "r²SCAN": 3.52, "r²SCAN+rVV10": 3.39, "PBEsol": 3.09, "RPBE": 3.38}, {"member": "Ni₂Si (Ni site)", "note": "Ni has 2 kinds of site, and its lowest vacancy found is on the Wyckoff site 4c alone, and on another site 4c with the guest, so the binding energy includes that move. That vacancy isn't a plain one: with the guest a host atom takes another element's site. Its own record lists a doubt.", "r²SCAN+rVV10": 5.62, "PBEsol": 5.29, "RPBE": 5.67}, {"member": "Ni₂Si (Si site)", "note": "Its own record lists a doubt.", "r²SCAN": 4.49, "r²SCAN+rVV10": 4.37, "PBEsol": 4.2, "RPBE": 4.38}, {"member": "Ni₃Si (Ni site)", "note": "That vacancy isn't a plain one: with the guest a host atom takes another element's site. Its own record lists a doubt.", "r²SCAN": 4.8, "r²SCAN+rVV10": 4.65, "PBEsol": 4.4, "RPBE": 4.71}, {"member": "Ni₃Si (Si site)", "note": "Its own record lists a doubt.", "r²SCAN": 4.83, "r²SCAN+rVV10": 4.71, "PBEsol": 4.57, "RPBE": 4.76}, {"member": "ZrSi₂ (Si site)", "note": "In the lowest interstitial at least one of the host's atoms has left its own site, which may take a high barrier. The values assume that such an atom stays near, though it may go off altogether and leave the guest with a vacancy. Si has 2 kinds of site, and its lowest vacancy found is on the Wyckoff site 4c alone, and on another site 4c with the guest, so the binding energy includes that move. Its own record lists a doubt.", "r²SCAN": 1.76, "r²SCAN+rVV10": 1.64, "PBEsol": 1.85, "RPBE": 2.16}, {"member": "ZrSi₂ (Zr site)", "note": "In the lowest interstitial at least one of the host's atoms has left its own site, which may take a high barrier. The values assume that such an atom stays near, though it may go off altogether and leave the guest with a vacancy. That vacancy isn't a plain one: with the guest a host atom leaves its site. Its own record lists a doubt.", "r²SCAN": 5.91, "r²SCAN+rVV10": 5.8, "PBEsol": 5.75, "RPBE": 5.88}, {"member": "MoSi₂ (Mo site)", "note": "In the lowest interstitial at least one of the host's atoms has left its own site, which may take a high barrier. The values assume that such an atom stays near, though it may go off altogether and leave the guest with a vacancy. Its own record lists a doubt.", "r²SCAN": 8.01, "r²SCAN+rVV10": 7.84, "PBEsol": 7.21, "RPBE": 7.69}, {"member": "MoSi₂ (Si site)", "note": "In the lowest interstitial at least one of the host's atoms has left its own site, which may take a high barrier. The values assume that such an atom stays near, though it may go off altogether and leave the guest with a vacancy. Its own record lists a doubt.", "r²SCAN": 4.51, "r²SCAN+rVV10": 4.33, "PBEsol": 3.96, "RPBE": 4.54}, {"member": "Mo₃Si (Mo site)", "note": "Its own record lists a doubt.", "r²SCAN": 5.05, "r²SCAN+rVV10": 4.87, "PBEsol": 4.41, "RPBE": 5.01}, {"member": "Mo₃Si (Si site)", "note": "Its own record lists a doubt.", "r²SCAN": 5.59, "r²SCAN+rVV10": 5.42, "PBEsol": 5.08, "RPBE": 5.59}, {"member": "CsCl-type RuSi (Ru site)", "note": "Its own record lists a doubt.", "r²SCAN": 7.93, "r²SCAN+rVV10": 7.78, "PBEsol": 6.92, "RPBE": 7.37}, {"member": "CsCl-type RuSi (Si site)", "note": "Its own record lists a doubt.", "r²SCAN": 5.32, "r²SCAN+rVV10": 5.17, "PBEsol": 4.72, "RPBE": 5.15}, {"member": "RhSi (Rh site)", "note": "In the lowest interstitial at least one of the host's atoms has left its own site, which may take a high barrier. The values assume that such an atom stays near, though it may go off altogether and leave the guest with a vacancy. Its own record lists a doubt.", "r²SCAN": 5.14, "r²SCAN+rVV10": 5.03, "PBEsol": 4.79, "RPBE": 5.09}, {"member": "RhSi (Si site)", "note": "In the lowest interstitial at least one of the host's atoms has left its own site, which may take a high barrier. The values assume that such an atom stays near, though it may go off altogether and leave the guest with a vacancy. Its own record lists a doubt.", "r²SCAN": 3.36, "r²SCAN+rVV10": 3.24, "PBEsol": 3.37, "RPBE": 3.64}, {"member": "Pd₂Si (Pd site)", "note": "Pd has 2 kinds of site, and its lowest vacancy found is on the Wyckoff site 3g with or without the guest. That vacancy isn't a plain one: with the guest a host atom leaves its site. Its own record lists a doubt.", "r²SCAN": 2.9, "r²SCAN+rVV10": 2.87, "PBEsol": 3.13, "RPBE": 3.05}, {"member": "Pd₂Si (Si site)", "note": "Si has 2 kinds of site, and its lowest vacancy found is on the Wyckoff site 2c with or without the guest. Its own record lists a doubt.", "r²SCAN": 2.47, "r²SCAN+rVV10": 2.42, "PBEsol": 2.84, "RPBE": 2.76}, {"member": "TaSi₂ (Si site)", "note": "In the lowest interstitial at least one of the host's atoms has left its own site, which may take a high barrier. The values assume that such an atom stays near, though it may go off altogether and leave the guest with a vacancy. Its own record lists a doubt.", "r²SCAN": 3.6, "r²SCAN+rVV10": 3.43, "PBEsol": 3.24, "RPBE": 3.81}, {"member": "TaSi₂ (Ta site)", "note": "In the lowest interstitial at least one of the host's atoms has left its own site, which may take a high barrier. The values assume that such an atom stays near, though it may go off altogether and leave the guest with a vacancy. Its own record lists a doubt.", "r²SCAN": 7.02, "r²SCAN+rVV10": 6.86, "PBEsol": 6.23, "RPBE": 6.76}, {"member": "WSi₂ (Si site)", "note": "In the lowest interstitial at least one of the host's atoms has left its own site, which may take a high barrier. The values assume that such an atom stays near, though it may go off altogether and leave the guest with a vacancy. By the quicker settings, the guest in the undisturbed crystal lies about 1.0 eV higher, and would have a higher solution energy, a stronger binding to vacancies and perhaps a lower barrier, by up to that much. Its own record lists a doubt.", "r²SCAN": 5.07, "r²SCAN+rVV10": 4.89, "PBEsol": 4.41, "RPBE": 4.96}, {"member": "WSi₂ (W site)", "note": "In the lowest interstitial at least one of the host's atoms has left its own site, which may take a high barrier. The values assume that such an atom stays near, though it may go off altogether and leave the guest with a vacancy. By the quicker settings, the guest in the undisturbed crystal lies about 1.0 eV higher, and would have a higher solution energy, a stronger binding to vacancies and perhaps a lower barrier, by up to that much. Its own record lists a doubt.", "r²SCAN": 7.7, "r²SCAN+rVV10": 7.54, "PBEsol": 6.9, "RPBE": 7.38}, {"member": "IrSi (Ir site)", "note": "In the lowest interstitial at least one of the host's atoms has left its own site, which may take a high barrier. The values assume that such an atom stays near, though it may go off altogether and leave the guest with a vacancy. Its own record lists a doubt.", "r²SCAN": 4.26, "r²SCAN+rVV10": 4.14, "PBEsol": 3.89, "RPBE": 4.26}, {"member": "IrSi (Si site)", "note": "In the lowest interstitial at least one of the host's atoms has left its own site, which may take a high barrier. The values assume that such an atom stays near, though it may go off altogether and leave the guest with a vacancy. Its own record lists a doubt.", "r²SCAN": 4.04, "r²SCAN+rVV10": 3.92, "PBEsol": 3.89, "RPBE": 4.19}]}, {"quantity": "the static binding energy of an interstitial guest to the vacancy, positive where they attract, in eV", "methods_and_checks": ["Calculated in VASP, in an ideal crystal, at r²SCAN's structures, which began from learned potentials' searches. The other methods are single points. We found no sound measurement for this sort of guest and host, so these values are unchecked."], "members": [{"member": "C49 TiSi₂ (Si site)", "note": "In the lowest interstitial at least one of the host's atoms has left its own site, which may take a high barrier. The values assume that such an atom stays near, though it may go off altogether and leave the guest with a vacancy. Si has 2 kinds of site, and its lowest vacancy found is on the Wyckoff site 4c alone, and on another site 4c with the guest, so the binding energy includes that move. Its own record lists a doubt.", "r²SCAN": 4.96, "r²SCAN+rVV10": 5.1, "PBEsol": 5.43, "RPBE": 4.7}, {"member": "C49 TiSi₂ (Ti site)", "note": "In the lowest interstitial at least one of the host's atoms has left its own site, which may take a high barrier. The values assume that such an atom stays near, though it may go off altogether and leave the guest with a vacancy. Its own record lists a doubt.", "r²SCAN": 3.08, "r²SCAN+rVV10": 3.15, "PBEsol": 3.54, "RPBE": 3.01}, {"member": "TiSi (Si site)", "note": "In the lowest interstitial at least one of the host's atoms has left its own site, which may take a high barrier. The values assume that such an atom stays near, though it may go off altogether and leave the guest with a vacancy. By the quicker settings, the guest in the undisturbed crystal lies about 0.3 eV higher, and would have a higher solution energy, a stronger binding to vacancies and perhaps a lower barrier, by up to that much. Its own record lists a doubt.", "r²SCAN": 6.44, "r²SCAN+rVV10": 6.55, "PBEsol": 6.28, "RPBE": 5.85}, {"member": "TiSi (Ti site)", "note": "In the lowest interstitial at least one of the host's atoms has left its own site, which may take a high barrier. The values assume that such an atom stays near, though it may go off altogether and leave the guest with a vacancy. By the quicker settings, the guest in the undisturbed crystal lies about 0.3 eV higher, and would have a higher solution energy, a stronger binding to vacancies and perhaps a lower barrier, by up to that much. That vacancy isn't a plain one: with the guest a host atom leaves its site. Its own record lists a doubt.", "r²SCAN": 4.67, "r²SCAN+rVV10": 4.79, "PBEsol": 4.74, "RPBE": 4.37}, {"member": "TiSi₂ (Si site)", "r²SCAN": 4.75, "r²SCAN+rVV10": 4.91, "PBEsol": 5.29, "RPBE": 4.62}, {"member": "TiSi₂ (Ti site)", "note": "That vacancy isn't a plain one: with the guest a host atom takes another element's site.", "r²SCAN": 2.52, "r²SCAN+rVV10": 2.61, "PBEsol": 2.93, "RPBE": 2.57}, {"member": "Ti₅Si₃ (Si site)", "r²SCAN": 2.0, "r²SCAN+rVV10": 2.06, "PBEsol": 1.94, "RPBE": 1.73}, {"member": "Ti₅Si₃ (Ti site)", "note": "Ti has 2 kinds of site, and its lowest vacancy found is on the Wyckoff site 4d alone, and on the site 6g with the guest, so the binding energy includes that move.", "r²SCAN": 0.37, "r²SCAN+rVV10": 0.34, "PBEsol": 0.33, "RPBE": 0.4}, {"member": "VSi₂ (Si site)", "note": "In the lowest interstitial at least one of the host's atoms has left its own site, which may take a high barrier. The values assume that such an atom stays near, though it may go off altogether and leave the guest with a vacancy. By the quicker settings, the guest in the undisturbed crystal lies about 1.9 eV higher, and would have a higher solution energy, a stronger binding to vacancies and perhaps a lower barrier, by up to that much. Its own record lists a doubt.", "r²SCAN": 6.72, "r²SCAN+rVV10": 6.87, "PBEsol": 6.93, "RPBE": 6.28}, {"member": "VSi₂ (V site)", "note": "In the lowest interstitial at least one of the host's atoms has left its own site, which may take a high barrier. The values assume that such an atom stays near, though it may go off altogether and leave the guest with a vacancy. By the quicker settings, the guest in the undisturbed crystal lies about 1.9 eV higher, and would have a higher solution energy, a stronger binding to vacancies and perhaps a lower barrier, by up to that much. That vacancy isn't a plain one: with the guest a host atom takes another element's site. Its own record lists a doubt.", "r²SCAN": 3.94, "r²SCAN+rVV10": 4.05, "PBEsol": 4.22, "RPBE": 3.8}, {"member": "CoSi (Co site)", "note": "Its own record lists a doubt.", "r²SCAN": 4.11, "r²SCAN+rVV10": 4.25, "PBEsol": 4.31, "RPBE": 3.85}, {"member": "CoSi (Si site)", "note": "Its own record lists a doubt.", "r²SCAN": 8.21, "r²SCAN+rVV10": 8.44, "PBEsol": 8.39, "RPBE": 7.4}, {"member": "CoSi₂ (Co site)", "r²SCAN": 2.03, "r²SCAN+rVV10": 1.98, "PBEsol": 1.8, "RPBE": 1.81}, {"member": "CoSi₂ (Si site)", "r²SCAN": 3.2, "r²SCAN+rVV10": 3.25, "PBEsol": 3.26, "RPBE": 2.84}, {"member": "NiSi (Ni site)", "note": "That vacancy isn't a plain one: with the guest a host atom takes another element's site. Its own record lists a doubt.", "r²SCAN": 2.03, "r²SCAN+rVV10": 2.08, "PBEsol": 2.01, "RPBE": 1.76}, {"member": "NiSi (Si site)", "note": "Its own record lists a doubt.", "r²SCAN": 3.99, "r²SCAN+rVV10": 4.13, "PBEsol": 4.18, "RPBE": 3.5}, {"member": "NiSi₂ (Ni site)", "note": "That vacancy isn't a plain one: with the guest a host atom takes another element's site.", "r²SCAN": 3.38, "r²SCAN+rVV10": 3.35, "PBEsol": 2.97, "RPBE": 2.87}, {"member": "NiSi₂ (Si site)", "r²SCAN": 3.75, "r²SCAN+rVV10": 3.8, "PBEsol": 3.63, "RPBE": 3.42}, {"member": "Ni₂Si (Ni site)", "note": "Ni has 2 kinds of site, and its lowest vacancy found is on the Wyckoff site 4c alone, and on another site 4c with the guest, so the binding energy includes that move. That vacancy isn't a plain one: with the guest a host atom takes another element's site. Its own record lists a doubt.", "r²SCAN+rVV10": 3.11, "PBEsol": 3.09, "RPBE": 2.57}, {"member": "Ni₂Si (Si site)", "note": "Its own record lists a doubt.", "r²SCAN": 5.14, "r²SCAN+rVV10": 5.31, "PBEsol": 5.27, "RPBE": 4.53}, {"member": "Ni₃Si (Ni site)", "note": "That vacancy isn't a plain one: with the guest a host atom takes another element's site. Its own record lists a doubt.", "r²SCAN": 4.55, "r²SCAN+rVV10": 4.74, "PBEsol": 4.68, "RPBE": 3.94}, {"member": "Ni₃Si (Si site)", "note": "Its own record lists a doubt.", "r²SCAN": 6.63, "r²SCAN+rVV10": 6.88, "PBEsol": 6.89, "RPBE": 5.81}, {"member": "ZrSi₂ (Si site)", "note": "In the lowest interstitial at least one of the host's atoms has left its own site, which may take a high barrier. The values assume that such an atom stays near, though it may go off altogether and leave the guest with a vacancy. Si has 2 kinds of site, and its lowest vacancy found is on the Wyckoff site 4c alone, and on another site 4c with the guest, so the binding energy includes that move. Its own record lists a doubt.", "r²SCAN": 3.96, "r²SCAN+rVV10": 4.05, "PBEsol": 4.24, "RPBE": 3.85}, {"member": "ZrSi₂ (Zr site)", "note": "In the lowest interstitial at least one of the host's atoms has left its own site, which may take a high barrier. The values assume that such an atom stays near, though it may go off altogether and leave the guest with a vacancy. That vacancy isn't a plain one: with the guest a host atom leaves its site. Its own record lists a doubt.", "r²SCAN": 2.63, "r²SCAN+rVV10": 2.69, "PBEsol": 2.74, "RPBE": 2.6}, {"member": "MoSi₂ (Mo site)", "note": "In the lowest interstitial at least one of the host's atoms has left its own site, which may take a high barrier. The values assume that such an atom stays near, though it may go off altogether and leave the guest with a vacancy. Its own record lists a doubt.", "r²SCAN": 5.3, "r²SCAN+rVV10": 5.4, "PBEsol": 5.42, "RPBE": 5.03}, {"member": "MoSi₂ (Si site)", "note": "In the lowest interstitial at least one of the host's atoms has left its own site, which may take a high barrier. The values assume that such an atom stays near, though it may go off altogether and leave the guest with a vacancy. Its own record lists a doubt.", "r²SCAN": 7.16, "r²SCAN+rVV10": 7.33, "PBEsol": 7.39, "RPBE": 6.71}, {"member": "Mo₃Si (Mo site)", "note": "Its own record lists a doubt.", "r²SCAN": 7.27, "r²SCAN+rVV10": 7.45, "PBEsol": 7.41, "RPBE": 6.83}, {"member": "Mo₃Si (Si site)", "note": "Its own record lists a doubt.", "r²SCAN": 8.21, "r²SCAN+rVV10": 8.41, "PBEsol": 8.29, "RPBE": 7.69}, {"member": "CsCl-type RuSi (Ru site)", "note": "Its own record lists a doubt.", "r²SCAN+rVV10": 5.12, "PBEsol": 5.4, "RPBE": 4.84}, {"member": "CsCl-type RuSi (Si site)", "note": "Its own record lists a doubt.", "r²SCAN+rVV10": 6.05, "PBEsol": 6.45, "RPBE": 5.62}, {"member": "RhSi (Rh site)", "note": "In the lowest interstitial at least one of the host's atoms has left its own site, which may take a high barrier. The values assume that such an atom stays near, though it may go off altogether and leave the guest with a vacancy. Its own record lists a doubt.", "r²SCAN": 3.38, "r²SCAN+rVV10": 3.46, "PBEsol": 3.73, "RPBE": 3.38}, {"member": "RhSi (Si site)", "note": "In the lowest interstitial at least one of the host's atoms has left its own site, which may take a high barrier. The values assume that such an atom stays near, though it may go off altogether and leave the guest with a vacancy. Its own record lists a doubt.", "r²SCAN": 5.26, "r²SCAN+rVV10": 5.44, "PBEsol": 5.56, "RPBE": 4.87}, {"member": "Pd₂Si (Pd site)", "note": "Pd has 2 kinds of site, and its lowest vacancy found is on the Wyckoff site 3g with or without the guest. That vacancy isn't a plain one: with the guest a host atom leaves its site. Its own record lists a doubt.", "r²SCAN+rVV10": 1.53, "PBEsol": 1.54, "RPBE": 1.31}, {"member": "Pd₂Si (Si site)", "note": "Si has 2 kinds of site, and its lowest vacancy found is on the Wyckoff site 2c with or without the guest. Its own record lists a doubt.", "r²SCAN": 2.62, "r²SCAN+rVV10": 2.79, "PBEsol": 3.07, "RPBE": 2.25}, {"member": "TaSi₂ (Si site)", "note": "In the lowest interstitial at least one of the host's atoms has left its own site, which may take a high barrier. The values assume that such an atom stays near, though it may go off altogether and leave the guest with a vacancy. Its own record lists a doubt.", "r²SCAN": 5.92, "r²SCAN+rVV10": 6.07, "PBEsol": 6.19, "RPBE": 5.61}, {"member": "TaSi₂ (Ta site)", "note": "In the lowest interstitial at least one of the host's atoms has left its own site, which may take a high barrier. The values assume that such an atom stays near, though it may go off altogether and leave the guest with a vacancy. Its own record lists a doubt.", "r²SCAN": 3.93, "r²SCAN+rVV10": 4.03, "PBEsol": 4.18, "RPBE": 3.85}, {"member": "WSi₂ (Si site)", "note": "In the lowest interstitial at least one of the host's atoms has left its own site, which may take a high barrier. The values assume that such an atom stays near, though it may go off altogether and leave the guest with a vacancy. By the quicker settings, the guest in the undisturbed crystal lies about 1.0 eV higher, and would have a higher solution energy, a stronger binding to vacancies and perhaps a lower barrier, by up to that much. Its own record lists a doubt.", "r²SCAN": 7.6, "r²SCAN+rVV10": 7.77, "PBEsol": 7.93, "RPBE": 7.2}, {"member": "WSi₂ (W site)", "note": "In the lowest interstitial at least one of the host's atoms has left its own site, which may take a high barrier. The values assume that such an atom stays near, though it may go off altogether and leave the guest with a vacancy. By the quicker settings, the guest in the undisturbed crystal lies about 1.0 eV higher, and would have a higher solution energy, a stronger binding to vacancies and perhaps a lower barrier, by up to that much. Its own record lists a doubt.", "r²SCAN": 6.27, "r²SCAN+rVV10": 6.39, "PBEsol": 6.34, "RPBE": 5.89}, {"member": "IrSi (Ir site)", "note": "In the lowest interstitial at least one of the host's atoms has left its own site, which may take a high barrier. The values assume that such an atom stays near, though it may go off altogether and leave the guest with a vacancy. Its own record lists a doubt.", "r²SCAN": 3.41, "r²SCAN+rVV10": 3.51, "PBEsol": 3.5, "RPBE": 3.18}, {"member": "IrSi (Si site)", "note": "In the lowest interstitial at least one of the host's atoms has left its own site, which may take a high barrier. The values assume that such an atom stays near, though it may go off altogether and leave the guest with a vacancy. Its own record lists a doubt.", "r²SCAN": 5.29, "r²SCAN+rVV10": 5.45, "PBEsol": 5.31, "RPBE": 4.79}]}]}